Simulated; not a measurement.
{"formula": "HfO(SO4)", "space_group": "C2/c", "property": "orbital make-up of the electronic states", "method": {"name": "r²SCAN, with Löwdin's projections of the states", "program": "our DFT code", "known_error": "In our tests on 61 crystals, our DFT code and VASP agreed within 0.05 eV on a centre and 1 point on a share nine times in ten, but another choice of orbitals often changes a share by 10 to 60% of itself, and typically moves a centre by 0.1 eV, or by 0.3 for an early metal's d and 0.7 for a metal's p."}, "notes": ["Our DFT code projects the states on free atoms' orbitals, made orthogonal by Löwdin's method, and our own script averages over energy, so counts and shares are approximate.", "A shell's centre is the mean energy of the middle 80% of its filled states, over all its element's atoms, and its marks are the means around their 10% and 90% points. Its count includes its share of the bonds, so a formally empty shell has one too.", "What a shell has below the lowest energy that is counted, as in the 2s bands of N, O and F, is left out, so its count can be short.", "Energies are from the valence-band top, and states are counted down to −12 eV. A shell may have gaps between its marks, so its centre is a mean and needn't be a level. Weight in a distant band can pull a mark far out, and the centre too.", "The shares of the highest filled and the lowest empty state are means over any states that are degenerate with them. Those within 0.3 eV can differ, since a flatter band nearby can outweigh that state.", "The rest of the states lies in shells that aren't named, such as most elements' outer s, or in no orbital, as between the atoms. Most metals' empty p shells aren't projected on, so their neighbours' counts and shares take in part of that weight.", "These states are calculated without spin–orbit coupling, which would split Hf 5d.", "The remaining notes are on the crystal's structure and ground state.", "The gap in r²SCAN is typically 20 to 30% too narrow, by our tests."], "caution": "The crystal's structure or ground state is in some doubt; see the notes after the results.", "structure": {"cell": {"a": 5.334, "b": 14.388, "c": 9.853, "beta": 91.62}, "sites": [["Hf", "4c", 0.25, 0.25, 0], ["Hf", "4e", 0, 0.0835, 0.25], ["S", "8f", 0.2525, 0.1077, 0.5708], ["O", "8f", -0.0029, 0.3498, 0.416], ["O", "8f", 0.0627, 0.1817, 0.5902], ["O", "8f", 0.2129, 0.1692, 0.1609], ["O", "8f", 0.2199, 0.066, 0.4338], ["O", "8f", 0.2278, 0.0367, 0.6747]], "relaxed_in": "r²SCAN", "starting_structure": "a guess, made by putting other elements into another crystal's structure, and relaxing or resizing it with learned potentials"}, "values": {"filled_shells": {"Hf 5d": {"electrons_per_atom": 1.7, "centre_eV": -3.31, "lower_mark_eV": -8.2, "upper_mark_eV": -0.9}, "S 3p": {"electrons_per_atom": 1.2, "centre_eV": -7.02, "lower_mark_eV": -7.8, "upper_mark_eV": -4.2}, "O 2p": {"electrons_per_atom": 4.9, "centre_eV": -3.1, "lower_mark_eV": -7.5, "upper_mark_eV": -0.8}}, "shares_within_0.3_eV_of_the_valence_band_top_percent": {"O 2p": 94, "Hf 5d": 4, "the rest": 2}, "shares_within_0.3_eV_of_the_conduction_band_bottom_percent": {"Hf 5d": 80, "O 2p": 7, "S 3p": 6, "the rest": 7}, "shares_of_the_highest_filled_state_percent": {"O 2p": 98, "the rest": 2}, "shares_of_the_lowest_empty_state_percent": {"Hf 5d": 80, "S 3p": 8, "O 2p": 5, "the rest": 7}}, "ground_state": {"method": "r²SCAN", "program": "our DFT code", "energy_above_hull_meV_per_atom": 18, "magnetic_order": "none"}, "notes_on_the_results": {"notes": ["The remaining notes are on the crystal's structure and ground state.", "Another structure of this formula, one built by analogy with a form of TiSO₅, in space group Pnma, lies 10 meV per atom below the crystal."]}, "run_times": {"this_property": ["Our DFT code, r²SCAN single point with density of states (28 atoms, 75 k-points, 726-point k-mesh for the density of states): 98 s on 16 vCPUs (Intel Xeon)."]}}